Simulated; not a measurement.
{"property": "how strain changes a point defect's energies", "host": "monoclinic HfO2", "formula": "HfO2", "defect": "Si on a site of Hf", "symbol": "Si_Hf", "method": "Plane-wave PAW DFT, in a supercell of 144 sites with one k-point away from Γ, Gaussian smearing of 0.01 eV and no symmetry, at 0 K and without vibrations, dispersion or spin–orbit coupling. Each charge starts from its own lowest site, structure and spin, which a search of many sites, rebonded shapes and random moves had found in r²SCAN and HSE06, without strain and with an older build. HSE06 relaxed the atoms to 0.005 eV/Å without strain, and to 0.01 at each strain of the series. DD-r²SCAN and r²SCAN each moved the atoms again, without strain. Each method has its own lattice and elastic constants, and its cutoff's middle is 510 eV in HSE06, 570 eV in DD-r²SCAN and 570 eV in r²SCAN. DD-r²SCAN is a dielectric-dependent global hybrid on r²SCAN, whose 22.0% of exact exchange is the inverse of r²SCAN's optical permittivity. Each relaxed cell was searched for lower electronic states, with an open shell's net spin held. A strained one starts from the unstrained structure and magnetic order, so another form may come lower under strain. Dipoles come from the stress less the perfect supercell's, averaged over the defect's own symmetry. Charged formation energies have Kumagai and Oba's correction, with r²SCAN's static permittivity and its slope in the strain. Their dipoles take the band edge's own slope, in place of the program's estimated offset.", "known_error": "Against measurements, and as a share of their mean size, HSE06 missed the volumes of 12 dopants in Si, Ge, GaAs and diamond by 20% on average, the pressure shifts of 16 levels in Si, Ge, GaAs and InP by 19%, and the traceless dipoles of 6 defects in Si and diamond by 26%, with every clear sign right. Most of those levels' shifts are largely the band's own. No other host was checked, and so no oxide or nitride.", "definitions": "Strain and stress are positive in tension. The conventional cell's a lies along x and its b in the plane of x and y, and tensors are listed as xx, yy, zz, yz, xz and xy. The elastic dipole is minus the formation energy's slope in the strain, with the atoms' chemical potentials fixed. The relaxation volume is that energy's slope in the pressure, where 1 Å³ is 6.24 meV/GPa. It's the crystal's change of volume at a fixed number of sites. An atom's listed neighbours are only its nearest, and may leave out bonds that are over about a tenth longer. A charged defect's values depend on where its electrons go, and have the Fermi level tied to the valence band's top unless they name the conduction band. Where a strain splits either edge, dipoles and slopes take its mean, while the series takes the highest valence state and the lowest conduction one. Under biaxial strain the crystal is a film on the named plane with a free face, and under uniaxial stress a bar along the named direction with free sides, both by linear elasticity. The values hold only for the printed form and its copies under the host's symmetry. Any form on an unlike site or along an unlike bond wasn't strained, though it can lie close in energy and have slopes of the other sign.", "notes": ["By the search it can also take the charge -2, at which it wasn't strained.", "All the methods share a supercell and k-point that needn't have the host's symmetry. Where an unpaired electron has nearly equal orbitals to choose from, that can pick one or turn the dipole.", "At a biaxial strain of -2% in HSE06, the charge 0 may have changed its form, as an atom moved 0.61 Å and its energy is 175 meV lower than the stresses account for."], "host_crystal": {"space_group": "P2_1/c", "a_b_c_Å": {"HSE06": [5.127, 5.174, 5.302], "DD-r²SCAN": [5.102, 5.164, 5.274], "r²SCAN": [5.113, 5.182, 5.295]}, "β_in_HSE06_degrees": 99.6, "volume_per_atom_Å3": {"HSE06": 11.56, "DD-r²SCAN": 11.42, "r²SCAN": 11.53}, "bulk_modulus_GPa": {"HSE06": 209, "DD-r²SCAN": 202, "r²SCAN": 195}, "elastic_constants_in_HSE06_GPa": {"C11": 358, "C12": 180, "C13": 107, "C15": 45, "C22": 421, "C23": 174, "C25": -9, "C33": 305, "C35": 2, "C44": 97, "C46": -11, "C55": 101, "C66": 141}, "band_gap_eV": {"HSE06": 5.72, "DD-r²SCAN": 6.59, "r²SCAN": 4.59}, "gap_under_pressure_meV_per_GPa": {"HSE06": 0.4, "DD-r²SCAN": 7.8, "r²SCAN": 5.4}, "dipole_to_add_per_unit_charge_for_the_conduction_band_in_HSE06_eV": [0.9, 1.7, -2.1, 0.0, -2.7, 0.0]}, "states": [{"charge": 1, "net_spin_μB": 1, "structure_in_HSE06": {"point_group_within_0.04_Å": "1", "in_words": "One Si has 5 O at 1.70 to 1.88 Å, and lies 0.36 Å from a site of Hf, which in the perfect crystal has 7 neighbours at a mean 2.15 Å. The host's other largest moves are O by 0.80 Å and O by 0.35 Å. The largest moments, in μB, are 0.46 on O and 0.44 on O.", "nearest_atoms_Å": ["Si 0.00 0.00 0.00", "O 0.77 -1.24 -0.86", "O 1.31 1.16 0.10", "O 0.51 -0.49 1.60", "O -0.87 0.91 -1.26", "O -1.56 -0.86 0.60", "O -1.57 -1.01 -2.03"]}, "Bader_charges_and_volumes_in_HSE06": "Si +3.28 e and 2.9 Å³; the perfect host's Hf +2.77 e and 9.8 Å³; the perfect host's O -1.39 e and 12.5 Å³", "elastic_dipole_eV": {"HSE06": [-10.7, -8.3, 2.1, 0.2, 0.6, 3.7], "DD-r²SCAN": [-12.2, -9.7, 0.4, -0.1, 0.5, 4.0], "r²SCAN": [-11.8, -9.4, 0.2, 0.3, 0.4, 4.0]}, "relaxation_volume_Å3": {"HSE06": -3.4, "DD-r²SCAN": -4.4, "r²SCAN": -4.5}, "relaxation_volume_with_the_Fermi_level_at_the_conduction_band_Å3": {"HSE06": -3.4, "DD-r²SCAN": -3.1, "r²SCAN": -3.7}, "slopes_of_the_formation_energy": {"meV_per_%_of_biaxial_strain": {"(0 0 1)": {"HSE06": 212, "DD-r²SCAN": 225, "r²SCAN": 216}}, "meV_per_%_of_strain_under_uniaxial_stress": {"[1 0 0]": {"HSE06": 81, "DD-r²SCAN": 86, "r²SCAN": 84}}}}, {"charge": 0, "net_spin_μB": 0, "structure_in_HSE06": {"point_group_within_0.1_Å": "1", "in_words": "One Si has 4 O at 1.64 to 1.72 Å, and lies 0.53 Å from a site of Hf, which in the perfect crystal has 7 neighbours at a mean 2.15 Å. The host's other largest moves are O by 0.62 Å, O by 0.38 Å and O by 0.37 Å.", "nearest_atoms_Å": ["Si 0.00 0.00 0.00", "O 1.27 -1.00 0.28", "O 0.59 1.36 -0.74", "O -1.01 -0.93 -0.99", "O 0.09 0.60 1.61", "O -1.82 1.37 -1.80"]}, "Bader_charges_and_volumes_in_HSE06": "Si +3.27 e and 3.2 Å³", "elastic_dipole_eV": {"HSE06": [-1.0, -7.8, 1.1, -5.2, -3.4, -10.1], "DD-r²SCAN": [-0.9, -8.6, 1.7, -5.6, -3.7, -10.3], "r²SCAN": [-0.7, -7.9, 1.7, -5.2, -3.4, -9.9]}, "relaxation_volume_Å3": {"HSE06": -0.2, "DD-r²SCAN": 0.8, "r²SCAN": 0.7}, "slopes_of_the_formation_energy": {"meV_per_%_of_biaxial_strain": {"(0 0 1)": {"HSE06": 86, "DD-r²SCAN": 100, "r²SCAN": 91}}, "meV_per_%_of_strain_under_uniaxial_stress": {"[1 0 0]": {"HSE06": -35, "DD-r²SCAN": -44, "r²SCAN": -40}}}}, {"charge": -1, "net_spin_μB": 1, "structure_in_HSE06": {"point_group_within_0.04_Å": "1", "in_words": "One Si has 3 O at 1.67 to 1.69 Å, and lies 0.62 Å from a site of Hf, which in the perfect crystal has 7 neighbours at a mean 2.15 Å. The largest moments, in μB, are 0.56 on Si.", "nearest_atoms_Å": ["Si 0.00 0.00 0.00", "O 0.63 -1.26 -0.88", "O 1.21 1.15 0.09", "O 0.23 -0.53 1.59"]}, "Bader_charges_and_volumes_in_HSE06": "Si +2.51 e and 7.6 Å³", "elastic_dipole_eV": {"HSE06": [8.1, -0.2, 4.1, 0.5, 0.2, 1.2], "DD-r²SCAN": [9.2, -0.3, 6.4, 0.5, -0.1, 1.2], "r²SCAN": [8.5, -0.6, 5.5, 0.5, 0.1, 1.2]}, "relaxation_volume_Å3": {"HSE06": 3.9, "DD-r²SCAN": 5.8, "r²SCAN": 5.2}, "relaxation_volume_with_the_Fermi_level_at_the_conduction_band_Å3": {"HSE06": 3.9, "DD-r²SCAN": 4.5, "r²SCAN": 4.3}, "slopes_of_the_formation_energy": {"meV_per_%_of_biaxial_strain": {"(0 0 1)": {"HSE06": -40, "DD-r²SCAN": -28, "r²SCAN": -26}}, "meV_per_%_of_strain_under_uniaxial_stress": {"[1 0 0]": {"HSE06": -75, "DD-r²SCAN": -90, "r²SCAN": -81}}}}], "levels": [{"transition": "(+1/0)", "above_the_valence_band_eV": {"HSE06": 0.69, "DD-r²SCAN": 1.11, "r²SCAN": 0.11}, "growth_of_its_distance_from_the_valence_band_meV_per_GPa": {"HSE06": 20, "DD-r²SCAN": 32, "r²SCAN": 33}, "growth_of_its_distance_from_the_conduction_band_meV_per_GPa": {"HSE06": -20, "DD-r²SCAN": -25, "r²SCAN": -27}}, {"transition": "(0/-1)", "above_the_valence_band_eV": {"HSE06": 4.72, "DD-r²SCAN": 5.19, "r²SCAN": 3.88}, "growth_of_its_distance_from_the_valence_band_meV_per_GPa": {"HSE06": 26, "DD-r²SCAN": 31, "r²SCAN": 28}, "growth_of_its_distance_from_the_conduction_band_meV_per_GPa": {"HSE06": -25, "DD-r²SCAN": -23, "r²SCAN": -22}}], "agreement_of_the_methods": "Each of the defect's volumes and slopes has 3 methods. Of the 15 that aren't close to zero, they differ on the sign of 1 (the volume of the charge 0), and their range is a median 17% of the largest size. They agree on the order of the charges' volumes.", "series_in_HSE06": {"hydrostatic_pressure": {"volume_change_%": [-1.5, 0.0, 1.5], "pressure_GPa": [3.05, 0.0, -3.16], "band_gap_eV": [5.732, 5.718, 5.723], "charge_+1": {"change_in_formation_energy_meV": [-86, 0, 47], "the_same_at_the_conduction_band_meV": [-72, 0, 51], "mean_distance_from_Si_to_its_5_nearest_O_Å": [1.776, 1.772, 1.772]}, "charge_0": {"change_in_formation_energy_meV": [-5, 0, -3], "mean_distance_from_Si_to_its_4_nearest_O_Å": [1.681, 1.678, 1.677]}, "charge_-1": {"change_in_formation_energy_meV": [86, 0, -72], "mean_distance_from_Si_to_its_3_nearest_O_Å": [1.678, 1.676, 1.674]}, "(+1/0)_above_the_valence_band_eV": [0.773, 0.692, 0.642], "(0/-1)_above_the_valence_band_eV": [4.806, 4.715, 4.646]}, "biaxial_strain_on_(0 0 1)": {"strain_%": [-2.0, -1.0, 0.0, 1.0, 2.0], "stress_GPa": [-8.91, -4.41, 0.0, 4.24, 8.28], "volume_change_per_unit_strain": 1.08, "band_gap_eV": [5.882, 5.782, 5.718, 5.67, 5.63], "rise_of_the_valence_top_beyond_its_mean_slope_meV": [-37, -8, 0, -7, -28], "charge_+1": {"change_in_formation_energy_meV": [-601, -257, 0, 164, 230], "the_same_at_the_conduction_band_meV": [-437, -193, 0, 115, 142], "mean_distance_from_Si_to_its_5_nearest_O_Å": [1.771, 1.771, 1.772, 1.774, 1.777]}, "charge_0": {"change_in_formation_energy_meV": [-527, -112, 0, 59, 61], "mean_distance_from_Si_to_its_4_nearest_O_Å": [1.787, 1.681, 1.678, 1.677, 1.675]}, "charge_-1": {"change_in_formation_energy_meV": [44, 29, 0, -50, -122], "mean_distance_from_Si_to_its_3_nearest_O_Å": [1.679, 1.678, 1.676, 1.674, 1.673]}, "(+1/0)_above_the_valence_band_eV": [0.765, 0.836, 0.692, 0.587, 0.523], "(0/-1)_above_the_valence_band_eV": [5.287, 4.857, 4.715, 4.606, 4.532]}, "uniaxial_stress_along_[1 0 0]": {"strain_%": [-1.0, 0.0, 1.0], "stress_GPa": [-2.48, 0.0, 2.59], "volume_change_per_unit_strain": 0.49, "band_gap_eV": [5.737, 5.718, 5.7], "charge_+1": {"change_in_formation_energy_meV": [-84, 0, 75], "the_same_at_the_conduction_band_meV": [-65, 0, 57], "mean_distance_from_Si_to_its_5_nearest_O_Å": [1.772, 1.772, 1.773]}, "charge_0": {"change_in_formation_energy_meV": [32, 0, -40], "mean_distance_from_Si_to_its_4_nearest_O_Å": [1.681, 1.678, 1.676]}, "charge_-1": {"change_in_formation_energy_meV": [74, 0, -76], "mean_distance_from_Si_to_its_3_nearest_O_Å": [1.678, 1.676, 1.673]}, "(+1/0)_above_the_valence_band_eV": [0.807, 0.692, 0.577], "(0/-1)_above_the_valence_band_eV": [4.758, 4.715, 4.679]}}, "run_times": ["HSE06 relaxation and search for lower states of the perfect supercell, in the DFT code (144 atoms): 42 s on one H200.", "HSE06 relaxation and search for lower states, in the DFT code (144 atoms): 45 s on one H100.", "HSE06 relaxations and searches for lower states under strain of the perfect supercell, in the DFT code, 2 runs (144 atoms): 76 to 92 s each on one H200.", "HSE06 relaxations and searches for lower states under strain of the perfect supercell, in the DFT code (144 atoms): 138 s on one H100.", "HSE06 relaxations and searches for lower states under strain, in the DFT code, 2 runs (144 atoms): 261 to 272 s each on one H100.", "HSE06 relaxation and search for lower states, in the DFT code, 3 runs (144 atoms): 38 to 39 s each on one H200.", "HSE06 relaxations and searches for lower states under strain, in the DFT code (144 atoms): 209 s on one H200.", "DD-r²SCAN relaxation and search for lower states of the perfect supercell, in the DFT code (144 atoms): 56 s on one H200.", "DD-r²SCAN relaxation and search for lower states, in the DFT code, 3 runs (144 atoms): 48 to 65 s each on one H200.", "r²SCAN relaxation and search for lower states of the perfect supercell, in the DFT code (144 atoms): 178 s on 16 vCPUs (AMD EPYC).", "r²SCAN relaxation and search for lower states, in the DFT code, 3 runs (144 atoms): 156 to 236 s each on 16 vCPUs (AMD EPYC)."]}